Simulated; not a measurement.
{"material": "C2/c ZnSiO₃(100) on P6₃mc GaN(10-10)", "family": "junctions of semiconductors and insulators", "design": {"substrate": "GaN", "film": "ZnSiO3", "fit": 1}, "method": "One abrupt interface between two stoichiometric slabs in vacuum, at 0 K, with the film strained to the substrate. Indices are on the axes of each space group's standard setting. Each crystal was relaxed beforehand in r²SCAN+rVV10 in VASP. The learned potential PET-MAD ranked its faces and endings, and with D3 chose the arrangement, and but for magnetic metals and some other magnets set the film's thinning and inner displacements and each slab's far face, which DFT holds as they are. r²SCAN+rVV10 in our DFT code (PAW, 480 eV, dipole correction) relaxed up to 6 Å on each side of the interface, and the same atoms of each slab alone, for up to three pairs of endings. The values are those of the pair with the highest work of separation less the cost of its two cuts, which is the potential's less what the bare slabs gain in DFT. That pair's bare film is then compared, by its shape, with a table, made once beforehand, of the substrates that this library's calculations relaxed for the same cut of its face. Here the most like of them lies clearly above the lowest in a cell that tiles this one, of those with no more paired anions. So the film is also started from that lowest slab, strained to fit, and relaxed and run in the same way as the search's. It ends 0.17 J/m² lower, so the work of separation, the film's bare levels and the dipole are that film's. The field that carries the film's band edges to the interface in the joined cell is still fitted with the search's own film. Band edges are those of the unstrained bulk crystals in HSE06, plus any spin–orbit shift, lined up by the atoms' potentials in each slab's middle, and followed to the interface along any field there. The spin–orbit shifts of GaN and ZnSiO₃ are from r²SCAN in VASP.", "check_against_measurements": {"summary": "The valence offsets were compared with published measurements on 103 pairs, whatever face was measured, and the conduction offsets on 40, many of them derived from measured gaps. They were 0.91 and 0.93 eV off (root mean square). Half of the valence offsets were within 0.38 eV, but 19 missed by over 1 eV, and the worst by 3.9 eV. Sorted afterwards, those with a face that is said to be made neutral by a partly filled plane, or with a warning of a field, did no better than predicting no change, and those with a gap of over 6 eV were about 1.2 eV off. The work and the dipole are unchecked. About a fifth of the library was added after this comparison: most of its magnets, ordered alloys and semimetals, every crystal of over 24 atoms, and those with Pr, Nd or a noble gas.", "properties": {"valence offset": {"bar": "missed, with a mean error in a change of 0.92 eV, against a bar of 0.35 and 1.76 for predicting no change", "least_change_taken_as_resolved": "0.95 eV"}, "conduction offset": {"bar": "missed, with a mean error in a change of 0.70 eV, against a bar of 0.35 and 1.42 for predicting no change", "least_change_taken_as_resolved": "0.95 eV"}}}, "warnings": ["Nothing tests how far the two crystals would react in time, or whether this interface could be grown. Other faces, endings or oxygen contents can give very different values."], "caution": "Some of these results are doubtful; see the notes after them.", "substrate": {"formula": "GaN", "space_group": "P6_3mc", "lattice_lengths_A": [3.182, 3.182, 5.183], "face": "(10-10)", "cells_in_the_ending": 1, "outer_planes_before_relaxing": "GaN, GaN at 0.9 Å, GaN at 2.8 Å", "on_the_relaxed_bare_face": "each element's outermost atom lies at a depth of 0.0 Å for N and 0.2 Å for Ga", "hse06_gap_eV": 3.2, "r2scan_rvv10_gap_without_spin_orbit_coupling_eV": 2.32, "spin_orbit_coupling_included": true, "bare_ionisation_energy_eV": 6.54, "bare_electron_affinity_eV": 3.34}, "film": {"formula": "ZnSiO3", "space_group": "C2/c", "lattice_lengths_A": [9.714, 9.108, 5.284], "face": "(100)", "cells_in_the_ending": 1, "outer_planes_before_relaxing": "Zn₂, O₆ at 1.2 Å, Si₂ at 1.8 Å, Si₂ at 2.8 Å (the cut goes through a plane of Zn₄, and leaves it partly filled, with Zn₂)", "on_the_relaxed_bare_face": "each element's outermost atom lies at a depth of 0.0 Å for Zn, 0.2 Å for O and 0.9 Å for Si", "note": "The lattice lengths are the unstrained crystal's, and the bare levels the strained film's.", "hse06_gap_eV": 5.55, "r2scan_rvv10_gap_without_spin_orbit_coupling_eV": 4.15, "spin_orbit_coupling_included": true, "bare_ionisation_energy_eV": 7.66, "bare_electron_affinity_eV": 2.11}, "fit": "1 cell of ZnSiO₃(100) on 3 of GaN(10-10), with [001] along [0001], in 49.5 Å² and 164 atoms; the film is strained by +4.8% and −1.9% in the plane and −0.8% along its normal", "values": {"valence_offset_eV": -1.67, "conduction_offset_eV": 0.68, "work_of_separation_J_per_m2": 1.89, "shortest_distance_across_A": 1.92, "interface_dipole_eV": -0.55, "alignment": "straddling (type I), with the lower conduction edge in GaN and the higher valence edge in GaN"}, "standard_errors": {}, "definitions": {"valence_offset_eV": "The film's valence edge less the substrate's.", "conduction_offset_eV": "The film's conduction edge less the substrate's.", "work_of_separation_J_per_m2": "The energy to part the interface into two relaxed slabs, with the film still strained.", "shortest_distance_across_A": "The shortest distance between an atom of the substrate and one of the film.", "interface_dipole_eV": "How far joining raises the film's levels against the substrate's, from where a common vacuum level puts them."}, "search": ["the learned potential PET-MAD, with D3's dispersion, relaxed 32 placings, and has a work of separation of 2.06 J/m² for this one, against its own bare slabs", "GaN ends, before relaxing and in one cell of its face, in GaN, GaN at 0.9 Å, GaN at 2.8 Å", "ZnSiO₃ ends, before relaxing and in one cell of its face, in Zn₂, O₆ at 1.2 Å, Si₂ at 1.8 Å, Si₂ at 2.8 Å (the cut goes through a plane of Zn₄, and leaves it partly filled, with Zn₂)"], "other_endings": [], "bonding": "shortest distance across 1.92 Å (Zn–N, the film's atom first); contacts within 1.17 times their covalent radii and 0.7 Å of both atoms' shortest: Zn–N 4.0 per nm² at 1.92 Å, O–Ga 4.0 per nm² at 1.97–2.00 Å", "structure": {"cell_A": [[0.0, 5.183, 0.0], [-9.547, 0.0, 0.0], [0.0, 0.0, 50.4]], "symbols": "Ga N Ga N Ga N Ga N Ga N Ga N Ga N Ga N Ga N Ga N Ga N Ga N Ga N Ga N Ga N Ga N Ga N Ga N Ga N Ga N Ga N Ga N Ga N Ga N Ga N Ga N Ga N Ga N Ga N Ga N Ga N Ga N Ga N Ga N Ga N Ga N Ga N Ga N Ga N Ga N Ga N Ga N Zn Zn O O O O O O Si Si Si Si O O O O O O Zn Zn Zn Zn O O O O O O Si Si Si Si O O O O O O Zn Zn Zn Zn O O O O O O Si Si Si Si O O O O O O Zn Zn Zn Zn O O O O O O Si Si Si Si O O O O O O Zn Zn", "substrate_atoms": 84, "positions_from_the_learned_potential_A": [[-3.18, 5.01, 7.58], [-3.18, 3.22, 7.31], [-4.77, 2.61, 8.12], [-4.77, 0.66, 8.19], [-4.77, 5.16, 10.09], [-4.77, 3.22, 10.04], [-6.36, 2.61, 10.95], [-6.37, 0.65, 10.96], [-3.18, 5.18, 12.79], [-3.18, 3.23, 12.79], [-4.77, 2.59, 13.71], [-4.77, 0.64, 13.71], [-4.77, 5.18, 15.55], [-4.77, 3.23, 15.55], [-6.36, 2.59, 16.47], [-6.36, 0.64, 16.47], [-3.18, 5.18, 18.31], [-3.18, 3.23, 18.31], [-4.77, 2.59, 19.23], [-4.77, 0.64, 19.23], [-4.77, 0.0, 21.05], [-4.76, 3.23, 21.07], [-6.38, 2.58, 21.94], [-6.37, 0.64, 21.92], [-3.21, 0.02, 23.78], [-3.15, 3.25, 23.86], [-4.76, 2.47, 24.44], [-4.77, 0.65, 24.61], [-0.0, 5.01, 7.58], [-9.55, 3.22, 7.31], [-1.59, 2.61, 8.12], [-1.59, 0.66, 8.19], [-1.59, 5.16, 10.09], [-1.59, 3.22, 10.04], [-3.18, 2.61, 10.95], [-3.18, 0.65, 10.96], [-0.0, 5.18, 12.79], [-0.0, 3.23, 12.79], [-1.59, 2.59, 13.71], [-1.59, 0.64, 13.71], [-1.59, 5.18, 15.55], [-1.59, 3.23, 15.55], [-3.18, 2.59, 16.47], [-3.18, 0.64, 16.47], [-0.0, 5.18, 18.31], [-0.0, 3.23, 18.31], [-1.59, 2.59, 19.23], [-1.59, 0.64, 19.23], [-1.58, 0.0, 21.05], [-1.58, 3.23, 21.07], [-3.15, 2.58, 21.97], [-3.18, 0.64, 21.93], [-0.01, 0.01, 23.82], [-0.02, 3.23, 23.93], [-1.62, 2.53, 24.84], [-1.62, 0.65, 24.62], [-6.37, 5.01, 7.58], [-6.36, 3.22, 7.31], [-7.95, 2.61, 8.12], [-7.96, 0.66, 8.19], [-7.96, 5.16, 10.09], [-7.96, 3.22, 10.04], [-9.55, 2.61, 10.95], [-0.0, 0.65, 10.96], [-6.36, 5.18, 12.79], [-6.36, 3.23, 12.79], [-7.96, 2.59, 13.71], [-7.96, 0.64, 13.71], [-7.96, 5.18, 15.55], [-7.96, 3.23, 15.55], [-9.55, 2.59, 16.47], [-9.55, 0.64, 16.47], [-6.36, 5.18, 18.31], [-6.36, 3.23, 18.31], [-7.96, 2.59, 19.23], [-7.96, 0.64, 19.23], [-7.97, 0.0, 21.06], [-7.98, 3.23, 21.08], [-0.01, 2.59, 22.03], [-0.0, 0.63, 21.97], [-6.33, 0.01, 23.77], [-6.37, 3.25, 23.81], [-7.94, 2.54, 24.7], [-7.93, 0.64, 24.61], [-9.54, 3.34, 43.09], [-3.61, 3.28, 42.72], [-7.91, 2.52, 42.81], [-3.75, 5.14, 42.83], [-0.12, 5.17, 42.65], [-1.8, 2.68, 42.61], [-6.27, 4.62, 42.49], [-5.3, 2.09, 42.53], [-6.64, 3.08, 42.08], [-5.06, 0.46, 42.09], [-0.17, 0.06, 41.07], [-1.73, 2.63, 40.97], [-0.61, 3.73, 40.5], [-1.29, 1.14, 40.51], [-6.61, 2.98, 40.44], [-4.97, 0.44, 40.45], [-8.33, 0.43, 40.31], [-3.22, 3.05, 40.44], [-4.83, 1.97, 39.25], [-6.88, 4.58, 39.33], [-8.04, 2.0, 39.33], [-3.57, 4.61, 39.35], [-3.25, 0.93, 38.21], [-8.3, 3.5, 38.22], [-4.95, 3.61, 38.21], [-6.6, 1.0, 38.2], [-1.27, 2.69, 38.01], [-0.73, 0.09, 38.02], [-1.81, 1.23, 37.54], [-0.19, 3.82, 37.54], [-4.96, 3.6, 36.57], [-6.58, 1.01, 36.57], [-5.5, 2.14, 36.1], [-6.03, 4.73, 36.09], [-1.82, 1.22, 35.9], [-0.16, 3.83, 35.91], [-3.51, 3.89, 35.9], [-8.01, 1.32, 35.89], [-9.52, 0.27, 34.81], [-2.02, 2.84, 34.8], [-3.25, 0.25, 34.8], [-8.29, 2.87, 34.81], [-8.02, 4.4, 33.71], [-3.53, 1.79, 33.72], [-0.18, 1.9, 33.71], [-1.83, 4.47, 33.7], [-6.04, 0.98, 33.51], [-5.51, 3.57, 33.52], [-6.58, 4.7, 33.04], [-4.96, 2.11, 33.04], [-0.18, 1.89, 32.07], [-1.8, 4.48, 32.07], [-0.73, 0.43, 31.6], [-1.26, 3.02, 31.59], [-6.58, 4.66, 31.42], [-4.94, 2.1, 31.4], [-8.29, 2.17, 31.4], [-3.22, 4.83, 31.36], [-4.68, 3.76, 30.4], [-6.77, 1.12, 30.31], [-8.01, 3.71, 30.35], [-3.53, 1.15, 30.2], [-3.32, 2.72, 29.14], [-8.34, 0.1, 29.35], [-5.1, 0.12, 29.27], [-6.72, 2.72, 29.11], [-1.28, 4.34, 29.01], [-0.91, 1.79, 29.0], [-1.89, 2.95, 28.4], [-0.23, 0.35, 28.66], [-4.88, 0.06, 27.64], [-6.47, 2.67, 27.52], [-5.3, 3.74, 27.09], [-6.12, 1.1, 27.13], [-1.85, 3.08, 26.74], [-0.05, 0.33, 27.07], [-3.4, 0.47, 27.35], [-7.73, 3.11, 26.55], [-1.88, 5.11, 26.38], [-7.87, 5.13, 26.4]], "relaxed_positions_A": [[-3.18, 5.01, 7.58], [-3.18, 3.22, 7.31], [-4.77, 2.61, 8.12], [-4.77, 0.66, 8.19], [-4.77, 5.16, 10.09], [-4.77, 3.22, 10.04], [-6.36, 2.61, 10.95], [-6.37, 0.65, 10.96], [-3.18, 5.18, 12.79], [-3.18, 3.23, 12.79], [-4.77, 2.59, 13.71], [-4.77, 0.64, 13.71], [-4.77, 5.18, 15.55], [-4.77, 3.23, 15.55], [-6.36, 2.59, 16.47], [-6.36, 0.64, 16.47], [-3.18, 5.18, 18.31], [-3.18, 3.23, 18.31], [-4.77, 2.59, 19.23], [-4.77, 0.64, 19.23], [-4.77, 0.0, 21.05], [-4.76, 3.23, 21.07], [-6.38, 2.58, 21.94], [-6.37, 0.64, 21.92], [-3.21, 0.02, 23.78], [-3.15, 3.25, 23.86], [-4.77, 2.48, 24.47], [-4.77, 0.65, 24.62], [-0.0, 5.01, 7.58], [-9.55, 3.22, 7.31], [-1.59, 2.61, 8.12], [-1.59, 0.66, 8.19], [-1.59, 5.16, 10.09], [-1.59, 3.22, 10.04], [-3.18, 2.61, 10.95], [-3.18, 0.65, 10.96], [0.0, 5.18, 12.79], [0.0, 3.23, 12.79], [-1.59, 2.59, 13.71], [-1.59, 0.64, 13.71], [-1.59, 5.18, 15.55], [-1.59, 3.23, 15.55], [-3.18, 2.59, 16.47], [-3.18, 0.64, 16.47], [0.0, 5.18, 18.31], [0.0, 3.23, 18.31], [-1.59, 2.59, 19.23], [-1.59, 0.64, 19.23], [-1.58, 0.0, 21.06], [-1.58, 3.23, 21.08], [-3.16, 2.58, 21.97], [-3.18, 0.64, 21.93], [-0.01, 0.0, 23.82], [-0.02, 3.23, 23.93], [-1.62, 2.53, 24.84], [-1.62, 0.65, 24.62], [-6.37, 5.01, 7.58], [-6.36, 3.22, 7.31], [-7.95, 2.61, 8.12], [-7.96, 0.66, 8.19], [-7.96, 5.16, 10.09], [-7.96, 3.22, 10.04], [-9.55, 2.61, 10.95], [-0.0, 0.65, 10.96], [-6.36, 5.18, 12.79], [-6.36, 3.23, 12.79], [-7.96, 2.59, 13.71], [-7.96, 0.64, 13.71], [-7.96, 5.18, 15.55], [-7.96, 3.23, 15.55], [-9.55, 2.59, 16.47], [-9.55, 0.64, 16.47], [-6.36, 5.18, 18.31], [-6.36, 3.23, 18.31], [-7.96, 2.59, 19.23], [-7.96, 0.64, 19.23], [-7.96, 0.0, 21.06], [-7.98, 3.23, 21.08], [-0.01, 2.58, 22.03], [-0.0, 0.63, 21.97], [-6.33, 0.01, 23.78], [-6.37, 3.25, 23.81], [-7.94, 2.53, 24.69], [-7.93, 0.64, 24.61], [-9.54, 3.34, 43.08], [-3.61, 3.28, 42.72], [-7.92, 2.52, 42.81], [-3.75, 5.13, 42.83], [-0.13, 5.16, 42.65], [-1.8, 2.67, 42.6], [-6.27, 4.61, 42.49], [-5.3, 2.09, 42.53], [-6.64, 3.07, 42.08], [-5.06, 0.46, 42.09], [-0.17, 0.06, 41.07], [-1.73, 2.63, 40.96], [-0.61, 3.73, 40.5], [-1.3, 1.14, 40.51], [-6.61, 2.97, 40.44], [-4.98, 0.43, 40.44], [-8.33, 0.43, 40.31], [-3.22, 3.05, 40.43], [-4.84, 1.97, 39.25], [-6.88, 4.58, 39.32], [-8.05, 2.0, 39.33], [-3.57, 4.6, 39.34], [-3.25, 0.93, 38.21], [-8.31, 3.5, 38.22], [-4.95, 3.61, 38.2], [-6.6, 1.0, 38.2], [-1.27, 2.68, 38.01], [-0.73, 0.09, 38.02], [-1.81, 1.22, 37.54], [-0.19, 3.82, 37.54], [-4.96, 3.6, 36.56], [-6.58, 1.0, 36.56], [-5.5, 2.14, 36.09], [-6.03, 4.73, 36.08], [-1.82, 1.21, 35.9], [-0.17, 3.82, 35.9], [-3.52, 3.89, 35.9], [-8.01, 1.32, 35.89], [-9.53, 0.27, 34.81], [-2.02, 2.84, 34.79], [-3.25, 0.25, 34.8], [-8.29, 2.86, 34.8], [-8.03, 4.4, 33.71], [-3.53, 1.79, 33.72], [-0.18, 1.9, 33.7], [-1.83, 4.47, 33.7], [-6.05, 0.97, 33.51], [-5.51, 3.56, 33.52], [-6.59, 4.7, 33.04], [-4.97, 2.11, 33.04], [-0.18, 1.89, 32.07], [-1.81, 4.48, 32.06], [-0.73, 0.43, 31.59], [-1.26, 3.02, 31.58], [-6.59, 4.66, 31.42], [-4.94, 2.1, 31.4], [-8.29, 2.17, 31.41], [-3.23, 4.82, 31.37], [-4.67, 3.75, 30.38], [-6.77, 1.11, 30.3], [-8.0, 3.7, 30.35], [-3.54, 1.13, 30.19], [-3.32, 2.72, 29.15], [-8.35, 0.09, 29.35], [-5.11, 0.12, 29.27], [-6.72, 2.72, 29.11], [-1.3, 4.36, 29.02], [-0.88, 1.8, 29.0], [-1.89, 2.95, 28.41], [-0.23, 0.36, 28.66], [-4.88, 0.06, 27.64], [-6.47, 2.67, 27.52], [-5.3, 3.74, 27.08], [-6.11, 1.1, 27.12], [-1.84, 3.08, 26.75], [-0.05, 0.33, 27.07], [-3.39, 0.47, 27.36], [-7.73, 3.11, 26.56], [-1.88, 5.1, 26.38], [-7.87, 5.12, 26.4]], "largest_force_eV_per_A": 0.056}, "notes_on_the_results": {"warnings": ["ZnSiO₃'s bare levels, and so the dipole, are those of its partly filled plane, and may be far from a real surface's. So may the line-up, where the crystals hardly bond.", "Alone, the slab of ZnSiO₃ has rearranged, moving an atom of Zn by 2.8 Å. Its bare levels are that slab's, and the work is measured against it.", "The joined cell is the search's own, and wasn't started again from the lower bare film, so it may not be the lowest. A lower one would have a higher work, and could have another line-up and dipole.", "The comparison with measurements had each search's own bare slabs and joined cell, so it doesn't test a work that is found this way."]}, "run_times": ["structure search with the learned potential PET-MAD and D3 (164 atoms): 682 s on 16 vCPUs (AMD EPYC).", "r²SCAN+rVV10 potentials and edges of a bulk crystal in our DFT code, 2 runs (4 to 20 atoms): 6 to 7 s each on 16 vCPUs (AMD EPYC, Intel Xeon).", "HSE06 band edges of a bulk crystal in our DFT code, 2 runs (4 to 20 atoms): 9 to 13 s each on 16 vCPUs (AMD EPYC, Intel Xeon).", "r²SCAN+rVV10 relaxation of a slab in our DFT code, 3 runs (80 to 164 atoms): 64 to 225 s each on 16 vCPUs (AMD EPYC, Intel Xeon).", "r²SCAN+rVV10 single point of a slab in our DFT code, 3 runs (80 to 164 atoms): 30 to 116 s each on 16 vCPUs (Intel Xeon).", "r²SCAN+rVV10 relaxation of the film that starts from the table's slab in our DFT code (80 atoms): 179 s on 16 vCPUs (Intel Xeon).", "r²SCAN+rVV10 single point of the film that starts from the table's slab in our DFT code (80 atoms): 138 s on 16 vCPUs (Intel Xeon).", "HSE06 band edges of GaN, at listed points and over the zone, in our DFT code (4 atoms): 8 s on 16 vCPUs (AMD EPYC).", "HSE06 band edges of ZnSiO₃, at listed points and over the zone, in our DFT code (20 atoms): 12 s on 16 vCPUs (AMD EPYC)."]}